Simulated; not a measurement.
{"material": "C2/c LaNbO₄(010) on Cmcm Ta₃N₅(110)", "family": "junctions of semiconductors and insulators", "design": {"substrate": "Ta3N5", "film": "LaNbO4", "fit": 1}, "method": "One abrupt interface between two stoichiometric slabs in vacuum, at 0 K, with the film strained to the substrate. Indices are on the axes of each space group's standard setting. Each crystal was relaxed beforehand in r²SCAN+rVV10 in VASP. The learned potential PET-MAD ranked its faces and endings, and with D3 chose the arrangement, and but for magnetic metals and some other magnets set the film's thinning and inner displacements and each slab's far face, which DFT holds as they are. r²SCAN+rVV10 in our DFT code (PAW, 480 eV, dipole correction) relaxed up to 6 Å on each side of the interface, and the same atoms of each slab alone, for up to three pairs of endings. The values are those of the pair with the highest work of separation less the cost of its two cuts, which is the potential's less what the bare slabs gain in DFT. Band edges are those of the unstrained bulk crystals in HSE06, plus any spin–orbit shift from r²SCAN in VASP, lined up by the atoms' potentials in each slab's middle, and followed to the interface along any field there.", "check_against_measurements": {"summary": "The valence offsets were compared with published measurements on 103 pairs, whatever face was measured, and the conduction offsets on 40, many of them derived from measured gaps. They were 0.91 and 0.93 eV off (root mean square). Half of the valence offsets were within 0.38 eV, but 19 missed by over 1 eV, and the worst by 3.9 eV. Sorted afterwards, those with a face that is said to be made neutral by a partly filled plane, or with a warning of a field, did no better than predicting no change, and those with a gap of over 6 eV were about 1.2 eV off. The work and the dipole are unchecked. About a fifth of the library was added after this comparison: most of its magnets, ordered alloys and semimetals, every crystal of over 24 atoms, and those with Pr, Nd or a noble gas.", "properties": {"valence offset": {"bar": "missed, with a mean error in a change of 0.92 eV, against a bar of 0.35 and 1.76 for predicting no change", "least_change_taken_as_resolved": "0.95 eV"}, "conduction offset": {"bar": "missed, with a mean error in a change of 0.70 eV, against a bar of 0.35 and 1.42 for predicting no change", "least_change_taken_as_resolved": "0.95 eV"}}}, "known_limit": "Our DFT code often warns that a k-mesh, which is shifted off Γ, lacks the crystal's symmetry. For 107 bulk crystals with that warning, the HSE06 gaps were within 0.1 eV of VASP's. Its effect on the slabs is untested.", "warnings": ["Nothing tests how far the two crystals would react in time, or whether this interface could be grown. Other faces, endings or oxygen contents can give very different values."], "substrate": {"formula": "Ta3N5", "space_group": "Cmcm", "lattice_lengths_A": [3.874, 10.24, 10.272], "face": "(110)", "cells_in_the_ending": 1, "outer_planes_before_relaxing": "N₃, Ta₃ at 0.6 Å, N₂ at 0.9 Å, N₂ at 1.3 Å", "on_the_relaxed_bare_face": "each element's outermost atom lies at a depth of 0.0 Å for N and 0.5 Å for Ta", "hse06_gap_eV": 2.24, "r2scan_rvv10_gap_without_spin_orbit_coupling_eV": 1.58, "spin_orbit_coupling_included": true, "bare_ionisation_energy_eV": 6.24, "bare_electron_affinity_eV": 4.01}, "film": {"formula": "LaNbO4", "space_group": "C2/c", "lattice_lengths_A": [7.321, 11.467, 5.193], "face": "(010)", "cells_in_the_ending": 1, "outer_planes_before_relaxing": "O₂, La at 0.9 Å, Nb at 1.2 Å, O₂ at 2.0 Å", "on_the_relaxed_bare_face": "each element's outermost atom lies at a depth of 0.0 Å for O, 0.8 Å for La and 1.1 Å for Nb", "note": "The lattice lengths are the unstrained crystal's, and the bare levels the strained film's.", "hse06_gap_eV": 5.26, "r2scan_rvv10_gap_without_spin_orbit_coupling_eV": 4.21, "spin_orbit_coupling_included": true, "bare_ionisation_energy_eV": 7.81, "bare_electron_affinity_eV": 2.55}, "fit": "2 cells of LaNbO₄(010) on 1 of Ta₃N₅(110), with [101] along [1-10], in 56.2 Å² and 208 atoms; the film is strained by +2.6% and −4.7% in the plane and +1.9% along its normal", "values": {"valence_offset_eV": -2.58, "conduction_offset_eV": 0.45, "work_of_separation_J_per_m2": 1.42, "shortest_distance_across_A": 2.06, "interface_dipole_eV": -1.02, "alignment": "straddling (type I), with the lower conduction edge in Ta₃N₅ and the higher valence edge in Ta₃N₅"}, "standard_errors": {}, "definitions": {"valence_offset_eV": "The film's valence edge less the substrate's.", "conduction_offset_eV": "The film's conduction edge less the substrate's.", "work_of_separation_J_per_m2": "The energy to part the interface into two relaxed slabs, with the film still strained.", "shortest_distance_across_A": "The shortest distance between an atom of the substrate and one of the film.", "interface_dipole_eV": "How far joining raises the film's levels against the substrate's, from where a common vacuum level puts them."}, "search": ["the learned potential PET-MAD, with D3's dispersion, relaxed 32 placings, and has a work of separation of 1.44 J/m² for this one", "Ta₃N₅ ends, before relaxing and in one cell of its face, in N₃, Ta₃ at 0.6 Å, N₂ at 0.9 Å, N₂ at 1.3 Å", "LaNbO₄ ends, before relaxing and in one cell of its face, in O₂, La at 0.9 Å, Nb at 1.2 Å, O₂ at 2.0 Å"], "other_endings": [], "bonding": "shortest distance across 2.06 Å (O–Ta, the film's atom first); contacts within 1.17 times their covalent radii and 0.7 Å of both atoms' shortest: O–Ta 5.3 per nm² at 2.06–2.38 Å, La–N 3.6 per nm² at 2.36–2.48 Å", "structure": {"cell_A": [[5.474, 0.0, 0.0], [0.0, 10.272, 0.0], [0.0, 0.0, 61.44]], "symbols": "N N N Ta Ta Ta N N N N Ta Ta Ta N N N N N N Ta Ta Ta N N N N Ta Ta Ta N N N N N N Ta Ta Ta N N N N Ta Ta Ta N N N N N N Ta Ta Ta N N N N Ta Ta Ta N N N N N N Ta Ta Ta N N N N Ta Ta Ta N N N N N N Ta Ta Ta N N N N Ta Ta Ta N N N N N N Ta Ta Ta N N N N Ta Ta Ta N N N O O La Nb O O O O Nb La O O O O La Nb O O O O Nb La O O O O La Nb O O O O Nb La O O O O La Nb O O O O Nb La O O O O La Nb O O O O Nb La O O O O La Nb O O O O Nb La O O O O La Nb O O O O Nb La O O O O La Nb O O O O Nb La O O", "substrate_atoms": 112, "positions_from_the_learned_potential_A": [[0.02, 9.51, 6.94], [0.02, 5.9, 6.93], [0.72, 2.57, 7.24], [0.86, 7.7, 7.47], [1.36, 4.5, 7.66], [1.37, 0.64, 7.66], [2.43, 9.01, 7.77], [2.42, 6.4, 7.78], [3.3, 1.21, 8.14], [3.3, 3.93, 8.13], [4.07, 5.76, 8.41], [4.07, 9.65, 8.42], [4.64, 2.57, 8.69], [5.16, 7.7, 8.96], [0.37, 0.75, 9.22], [0.37, 4.38, 9.22], [3.91, 9.51, 10.53], [3.91, 5.9, 10.53], [4.57, 2.57, 10.78], [4.96, 7.7, 10.99], [0.09, 4.53, 11.22], [0.09, 0.61, 11.22], [0.92, 9.05, 11.57], [0.92, 6.36, 11.57], [1.83, 1.22, 11.84], [1.83, 3.91, 11.84], [2.66, 5.75, 12.15], [2.66, 9.66, 12.15], [3.27, 2.57, 12.38], [3.65, 7.7, 12.52], [4.33, 0.76, 12.78], [4.33, 4.38, 12.78], [2.53, 9.52, 14.17], [2.53, 5.89, 14.17], [3.21, 2.57, 14.43], [3.6, 7.7, 14.58], [4.2, 4.52, 14.81], [4.2, 0.62, 14.81], [5.03, 9.05, 15.12], [5.03, 6.36, 15.12], [0.46, 1.22, 15.46], [0.46, 3.91, 15.46], [1.29, 5.75, 15.77], [1.29, 9.66, 15.77], [1.89, 2.57, 16.0], [2.28, 7.7, 16.15], [2.96, 0.76, 16.41], [2.96, 4.38, 16.41], [1.16, 9.52, 17.8], [1.16, 5.89, 17.8], [1.84, 2.57, 18.05], [2.23, 7.7, 18.2], [2.83, 4.52, 18.43], [2.83, 0.62, 18.43], [3.66, 9.05, 18.74], [3.66, 6.36, 18.74], [4.56, 1.22, 19.08], [4.56, 3.91, 19.08], [5.39, 5.75, 19.4], [5.39, 9.66, 19.4], [0.52, 2.57, 19.63], [0.91, 7.7, 19.77], [1.59, 0.76, 20.03], [1.59, 4.38, 20.03], [5.26, 9.52, 21.42], [5.26, 5.89, 21.42], [0.47, 2.57, 21.68], [0.86, 7.7, 21.82], [1.46, 4.52, 22.05], [1.46, 0.62, 22.05], [2.29, 9.05, 22.37], [2.29, 6.36, 22.37], [3.19, 1.22, 22.71], [3.19, 3.91, 22.71], [4.02, 5.75, 23.02], [4.02, 9.66, 23.02], [4.63, 2.57, 23.25], [5.01, 7.7, 23.39], [0.22, 0.76, 23.65], [0.22, 4.38, 23.65], [3.89, 9.52, 25.04], [3.89, 5.89, 25.04], [4.58, 2.57, 25.3], [4.96, 7.7, 25.45], [0.09, 4.52, 25.68], [0.09, 0.62, 25.68], [0.93, 9.05, 25.94], [0.91, 6.36, 26.0], [1.81, 1.23, 26.32], [1.82, 3.91, 26.29], [2.65, 5.76, 26.64], [2.65, 9.67, 26.6], [3.27, 2.57, 26.87], [3.64, 7.68, 27.0], [4.32, 0.78, 27.27], [4.32, 4.38, 27.31], [2.45, 9.5, 28.58], [2.46, 5.87, 28.66], [3.14, 2.55, 28.95], [3.59, 7.69, 29.08], [4.19, 4.49, 29.35], [4.2, 0.59, 29.32], [5.04, 9.04, 29.4], [4.92, 6.31, 29.88], [0.34, 1.18, 30.18], [0.48, 3.88, 29.82], [1.37, 5.77, 30.28], [1.35, 9.53, 30.17], [1.87, 2.54, 30.46], [2.21, 7.74, 30.52], [2.87, 0.57, 30.83], [2.82, 4.4, 30.94], [2.6, 4.0, 54.5], [4.66, 1.86, 54.51], [0.89, 0.36, 53.65], [3.63, 2.93, 53.43], [2.32, 1.84, 52.56], [4.94, 4.02, 52.56], [4.96, 1.37, 51.78], [2.29, 9.61, 51.79], [3.63, 0.36, 50.91], [0.89, 2.93, 50.66], [4.44, 9.4, 49.79], [2.81, 1.59, 49.8], [0.07, 1.6, 48.74], [1.71, 9.4, 48.74], [3.63, 2.93, 47.85], [0.89, 0.36, 47.63], [5.04, 9.65, 46.71], [2.21, 1.34, 46.72], [2.21, 3.91, 45.97], [5.05, 1.94, 45.97], [0.89, 2.93, 45.05], [3.63, 0.36, 44.83], [1.71, 1.69, 43.94], [0.07, 4.16, 43.95], [2.8, 4.16, 42.9], [4.45, 1.69, 42.9], [0.89, 0.36, 42.01], [3.63, 2.93, 41.79], [2.31, 1.94, 40.87], [4.95, 3.9, 40.87], [4.94, 1.34, 40.13], [2.31, 9.65, 40.13], [3.63, 0.36, 39.21], [0.89, 2.92, 38.99], [4.45, 9.4, 38.1], [2.8, 1.59, 38.1], [0.05, 1.58, 37.11], [1.73, 9.37, 36.99], [3.59, 2.9, 36.24], [0.86, 0.37, 35.95], [5.3, 9.44, 34.92], [2.23, 1.25, 35.04], [2.17, 4.09, 34.52], [5.09, 1.71, 34.5], [0.79, 3.0, 33.74], [3.73, 0.33, 33.01], [1.97, 2.22, 32.5], [5.16, 3.74, 32.55], [2.6, 9.13, 54.5], [4.66, 7.0, 54.51], [0.89, 5.5, 53.65], [3.63, 8.06, 53.43], [2.32, 6.97, 52.56], [4.94, 9.15, 52.56], [4.96, 6.51, 51.78], [2.29, 4.48, 51.79], [3.63, 5.49, 50.91], [0.89, 8.06, 50.66], [4.44, 4.26, 49.79], [2.81, 6.73, 49.8], [0.07, 6.73, 48.74], [1.71, 4.26, 48.74], [3.63, 8.06, 47.85], [0.89, 5.49, 47.63], [5.04, 4.51, 46.71], [2.21, 6.47, 46.72], [2.21, 9.04, 45.97], [5.05, 7.08, 45.97], [0.89, 8.06, 45.05], [3.63, 5.49, 44.83], [1.71, 6.83, 43.94], [0.07, 9.3, 43.95], [2.8, 9.3, 42.9], [4.45, 6.83, 42.9], [0.89, 5.49, 42.01], [3.63, 8.06, 41.79], [2.31, 7.08, 40.87], [4.95, 9.04, 40.87], [4.94, 6.48, 40.13], [2.31, 4.51, 40.13], [3.63, 5.49, 39.21], [0.89, 8.06, 38.99], [4.45, 4.26, 38.1], [2.8, 6.73, 38.1], [0.05, 6.72, 37.07], [1.72, 4.3, 37.14], [3.66, 8.06, 36.12], [0.9, 5.49, 35.98], [5.09, 4.37, 35.1], [2.11, 6.6, 35.05], [2.52, 8.81, 33.9], [4.98, 6.95, 34.33], [0.92, 7.87, 33.42], [3.58, 5.41, 33.07], [1.28, 6.29, 32.41], [0.26, 9.1, 32.21]], "relaxed_positions_A": [[0.02, 9.51, 6.94], [0.02, 5.9, 6.93], [0.72, 2.57, 7.24], [0.86, 7.7, 7.47], [1.36, 4.5, 7.66], [1.37, 0.64, 7.66], [2.43, 9.01, 7.77], [2.42, 6.4, 7.78], [3.3, 1.21, 8.14], [3.3, 3.93, 8.13], [4.07, 5.76, 8.41], [4.07, 9.65, 8.42], [4.64, 2.57, 8.69], [5.16, 7.7, 8.96], [0.37, 0.75, 9.22], [0.37, 4.38, 9.22], [3.91, 9.51, 10.53], [3.91, 5.9, 10.53], [4.57, 2.57, 10.78], [4.96, 7.7, 10.99], [0.09, 4.53, 11.22], [0.09, 0.61, 11.22], [0.92, 9.05, 11.57], [0.92, 6.36, 11.57], [1.83, 1.22, 11.84], [1.83, 3.91, 11.84], [2.66, 5.75, 12.15], [2.66, 9.66, 12.15], [3.27, 2.57, 12.38], [3.65, 7.7, 12.52], [4.33, 0.76, 12.78], [4.33, 4.38, 12.78], [2.53, 9.52, 14.17], [2.53, 5.89, 14.17], [3.21, 2.57, 14.43], [3.6, 7.7, 14.58], [4.2, 4.52, 14.81], [4.2, 0.62, 14.81], [5.03, 9.05, 15.12], [5.03, 6.36, 15.12], [0.46, 1.22, 15.46], [0.46, 3.91, 15.46], [1.29, 5.75, 15.77], [1.29, 9.66, 15.77], [1.89, 2.57, 16.0], [2.28, 7.7, 16.15], [2.96, 0.76, 16.41], [2.96, 4.38, 16.41], [1.16, 9.52, 17.8], [1.16, 5.89, 17.8], [1.84, 2.57, 18.05], [2.23, 7.7, 18.2], [2.83, 4.52, 18.43], [2.83, 0.62, 18.43], [3.66, 9.05, 18.74], [3.66, 6.36, 18.74], [4.56, 1.22, 19.08], [4.56, 3.91, 19.08], [5.39, 5.75, 19.4], [5.39, 9.66, 19.4], [0.52, 2.57, 19.63], [0.91, 7.7, 19.77], [1.59, 0.76, 20.03], [1.59, 4.38, 20.03], [5.26, 9.52, 21.42], [5.26, 5.89, 21.42], [0.47, 2.57, 21.68], [0.86, 7.7, 21.82], [1.46, 4.52, 22.05], [1.46, 0.62, 22.05], [2.29, 9.05, 22.37], [2.29, 6.36, 22.37], [3.19, 1.22, 22.71], [3.19, 3.91, 22.71], [4.02, 5.75, 23.02], [4.02, 9.66, 23.02], [4.63, 2.57, 23.25], [5.01, 7.7, 23.39], [0.22, 0.76, 23.65], [0.22, 4.38, 23.65], [3.89, 9.52, 25.04], [3.89, 5.89, 25.04], [4.58, 2.57, 25.3], [4.96, 7.7, 25.45], [0.09, 4.52, 25.68], [0.09, 0.62, 25.68], [0.92, 9.05, 25.96], [0.92, 6.36, 25.99], [1.82, 1.23, 26.31], [1.82, 3.91, 26.31], [2.65, 5.76, 26.64], [2.65, 9.67, 26.6], [3.26, 2.57, 26.88], [3.63, 7.68, 27.0], [4.32, 0.78, 27.27], [4.32, 4.38, 27.31], [2.46, 9.51, 28.58], [2.47, 5.88, 28.66], [3.16, 2.55, 28.95], [3.62, 7.7, 29.07], [4.21, 4.51, 29.35], [4.22, 0.59, 29.32], [5.06, 9.04, 29.42], [4.94, 6.31, 29.86], [0.36, 1.2, 30.18], [0.5, 3.89, 29.82], [1.38, 5.77, 30.29], [1.38, 9.53, 30.17], [1.89, 2.55, 30.47], [2.25, 7.75, 30.53], [2.89, 0.57, 30.84], [2.84, 4.41, 30.94], [2.62, 3.96, 54.54], [4.67, 1.83, 54.55], [0.9, 0.32, 53.69], [3.64, 2.89, 53.47], [2.34, 1.8, 52.6], [4.95, 3.98, 52.6], [4.98, 1.34, 51.82], [2.31, 9.57, 51.83], [3.64, 0.32, 50.95], [0.9, 2.89, 50.7], [4.46, 9.36, 49.83], [2.82, 1.56, 49.84], [0.08, 1.56, 48.78], [1.73, 9.36, 48.78], [3.64, 2.89, 47.89], [0.9, 0.32, 47.67], [5.06, 9.61, 46.75], [2.23, 1.3, 46.76], [2.22, 3.87, 46.01], [5.06, 1.9, 46.01], [0.91, 2.89, 45.1], [3.64, 0.32, 44.87], [1.73, 1.66, 43.98], [0.08, 4.12, 43.99], [2.82, 4.13, 42.94], [4.47, 1.65, 42.94], [0.9, 0.32, 42.05], [3.64, 2.89, 41.83], [2.32, 1.91, 40.91], [4.96, 3.87, 40.91], [4.96, 1.3, 40.17], [2.33, 9.61, 40.17], [3.64, 0.32, 39.25], [0.9, 2.89, 39.03], [4.47, 9.36, 38.14], [2.82, 1.56, 38.14], [0.06, 1.54, 37.14], [1.76, 9.34, 37.04], [3.62, 2.87, 36.26], [0.89, 0.33, 35.99], [5.3, 9.43, 34.97], [2.25, 1.23, 35.06], [2.2, 4.06, 34.56], [5.1, 1.7, 34.5], [0.8, 2.99, 33.76], [3.71, 0.31, 33.03], [1.99, 2.24, 32.5], [5.19, 3.75, 32.55], [2.62, 9.1, 54.54], [4.67, 6.96, 54.55], [0.9, 5.46, 53.69], [3.64, 8.03, 53.47], [2.34, 6.93, 52.6], [4.95, 9.11, 52.6], [4.98, 6.47, 51.82], [2.31, 4.44, 51.83], [3.64, 5.46, 50.95], [0.9, 8.02, 50.7], [4.46, 4.22, 49.83], [2.82, 6.69, 49.84], [0.08, 6.69, 48.78], [1.73, 4.22, 48.78], [3.64, 8.02, 47.89], [0.9, 5.46, 47.67], [5.06, 4.47, 46.75], [2.23, 6.43, 46.76], [2.22, 9.01, 46.01], [5.06, 7.04, 46.01], [0.91, 8.02, 45.1], [3.64, 5.45, 44.87], [1.73, 6.79, 43.98], [0.08, 9.26, 43.99], [2.82, 9.26, 42.94], [4.47, 6.79, 42.94], [0.9, 5.46, 42.05], [3.64, 8.02, 41.83], [2.32, 7.04, 40.91], [4.96, 9.0, 40.91], [4.96, 6.44, 40.17], [2.33, 4.47, 40.17], [3.64, 5.46, 39.25], [0.9, 8.02, 39.03], [4.47, 4.22, 38.14], [2.82, 6.69, 38.14], [0.04, 6.68, 37.11], [1.77, 4.27, 37.2], [3.67, 8.03, 36.15], [0.93, 5.45, 36.04], [5.12, 4.36, 35.13], [2.09, 6.57, 35.08], [2.49, 8.82, 33.97], [4.94, 6.97, 34.3], [0.91, 7.87, 33.45], [3.58, 5.4, 33.09], [1.29, 6.31, 32.4], [0.27, 9.1, 32.23]], "largest_force_eV_per_A": 0.039}, "run_times": ["structure search with the learned potential PET-MAD and D3 (208 atoms): 343 s on 16 vCPUs (Intel Xeon).", "r²SCAN+rVV10 potentials and edges of a bulk crystal in our DFT code, 2 runs (12 to 16 atoms): 6 to 7 s each on 16 vCPUs (AMD EPYC).", "HSE06 band edges of a bulk crystal in our DFT code, 2 runs (12 to 16 atoms): 13 to 18 s each on 16 vCPUs (AMD EPYC, Intel Xeon).", "r²SCAN+rVV10 relaxation of a slab in our DFT code, 3 runs (96 to 208 atoms): 43 to 909 s each on 16 vCPUs (AMD EPYC, Intel Xeon).", "r²SCAN+rVV10 single point of a slab in our DFT code, 3 runs (96 to 208 atoms): 33 to 533 s each on 16 vCPUs (AMD EPYC, Intel Xeon)."]}